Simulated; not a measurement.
{"formula": "La3RuN", "space_group": "Pnma", "property": "plasma frequency and Fermi velocity", "method": {"name": "r²SCAN", "program": "The DFT code and BoltzTraP2 26.3.1", "known_error": "In our tests on 28 metals, its plasma frequencies missed the measured ones by 13% in the median and were mostly too high, most of all in the magnets Fe and FeSn, at 1.7 and 2.6 times the measured."}, "notes": ["BoltzTraP2 interpolated the bands from 1372 irreducible k-points. The sums over the Fermi surface are at 300 K, without spin–orbit coupling. The plasma frequency is Drude's, unscreened. All electrons are taken to have one mean free path λ, which isn't calculated. Correlations that make electrons heavier are left out."], "structure": {"cell": {"a": 7.065, "b": 9.738, "c": 6.924}, "sites": [["La", "4c", 0.06, 0.25, 0.0959], ["La", "8d", 0.1825, 0.0556, 0.6836], ["Ru", "4c", 0.4335, 0.25, 0.9742], ["N", "4a", 0, 0, 0]], "relaxed_in": "r²SCAN", "starting_structure": "a guess, made by putting other elements into another crystal's structure, and relaxing or resizing it with learned potentials"}, "values": {"plasma_frequency_eV": 2.33, "rms_fermi_velocity_1e5_m_per_s": 2.99, "resistivity_times_mean_free_path_1e-16_ohm_m2": 29.4, "lowest_plasma_frequency_eV": 1.84, "highest_plasma_frequency_eV": 2.67, "resistivity_times_mean_free_path_along_best_axis_1e-16_ohm_m2": 23.6, "resistivity_times_mean_free_path_along_worst_axis_1e-16_ohm_m2": 46.6}, "ground_state": {"method": "r²SCAN", "program": "dft", "energy_above_hull_meV_per_atom": 16, "magnetic_order": "none"}, "notes_on_the_results": {"notes": ["The plasma frequency is 2.67 eV along b, 2.40 along c and 1.84 along a, with a root mean square of 2.33. On their own k-mesh, these sums have 0.55 states per eV and atom at the Fermi level.", "The resistivity times λ is 23.6 × 10⁻¹⁶ Ω m² along b, 26.1 along c and 46.6 along a, with a harmonic mean of 29.4."]}, "run_times": {"this_property": ["r²SCAN single point with band energies, 10 runs (20 atoms, 96 k-points): from 24 s (bands at 36 k-points) to 85 s (bands at 686 k-points) on 16 vCPUs (AMD EPYC), summing to 11 min.", "BoltzTraP2, band interpolation and Boltzmann transport, 5 runs (20 atoms): from 3 s (8 bands, 36 irreducible k-points) to 13 s (10 bands, 1,372 irreducible k-points) on 4 vCPUs (AMD EPYC), summing to 26 s.", "Together these used 3.0 vCPU-hours."]}}